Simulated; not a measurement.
{"formula": "K2LiInP2", "space_group": "Cmce", "property": "orbital make-up of the electronic states", "method": {"name": "r²SCAN, with Löwdin's projections of the states", "program": "our DFT code", "known_error": "In our tests on 61 crystals, our DFT code and VASP agreed within 0.05 eV on a centre and 1 point on a share nine times in ten, but another choice of orbitals often changes a share by 10 to 60% of itself, and typically moves a centre by 0.1 eV, or by 0.3 for an early metal's d and 0.7 for a metal's p."}, "notes": ["Our DFT code projects the states on free atoms' orbitals, made orthogonal by Löwdin's method, and our own script averages over energy, so counts and shares are approximate.", "A shell's centre is the mean energy of the middle 80% of its filled states, over all its element's atoms, and its marks are the means around their 10% and 90% points. Its count includes its share of the bonds, so a formally empty shell has one too.", "Energies are from the valence-band top, and states are counted down to −17 eV. A shell may have gaps between its marks, so its centre is a mean and needn't be a level. Weight in a distant band can pull a mark far out, and the centre too.", "The shares of the highest filled and the lowest empty state are means over any states that are degenerate with them. Those within 0.3 eV can differ, since a flatter band nearby can outweigh that state.", "These states are calculated without spin–orbit coupling, which would split In 5p.", "The remaining notes are on the crystal's structure and ground state.", "The gap in r²SCAN is typically 20 to 30% too narrow, by our tests."], "caution": "Some of these results are doubtful; see the notes after them.", "structure": {"cell": {"a": 12.56, "b": 15.244, "c": 6.24}, "sites": [["K", "8e", 0.25, 0.1779, 0.25], ["K", "8f", 0, 0.1744, 0.723], ["Li", "8d", 0.3812, 0, 0], ["In", "8d", 0.1325, 0, 0], ["P", "8e", 0.25, 0.4019, 0.25], ["P", "8f", 0, 0.0953, 0.228]], "relaxed_in": "r²SCAN", "starting_structure": "a guess, made by putting other elements into another crystal's structure, and relaxing or resizing it with learned potentials"}, "values": {"filled_shells": {"K 3p": {"electrons_per_atom": 6.0, "centre_eV": -14.52, "lower_mark_eV": -14.7, "upper_mark_eV": -14.3}, "In 5s": {"electrons_per_atom": 1.0, "centre_eV": -5.87, "lower_mark_eV": -10.2, "upper_mark_eV": -3.8}, "In 5p": {"electrons_per_atom": 1.9, "centre_eV": null, "lower_mark_eV": null, "upper_mark_eV": -1.3}, "P 3p": {"electrons_per_atom": 4.4, "centre_eV": -1.51, "lower_mark_eV": -3.9, "upper_mark_eV": -0.5}}, "shares_within_0.3_eV_of_the_valence_band_top_percent": {"P 3p": 94, "In 5p": 1, "the rest": 5}, "shares_within_0.3_eV_of_the_conduction_band_bottom_percent": {"P 3p": 18, "In 5s": 11, "In 5p": 2, "the rest": 69}, "shares_of_the_highest_filled_state_percent": {"P 3p": 97, "the rest": 3}, "shares_of_the_lowest_empty_state_percent": {"P 3p": 10, "In 5s": 9, "In 5p": 1, "the rest": 79}}, "ground_state": {"method": "r²SCAN", "program": "our DFT code", "energy_above_hull_meV_per_atom": 0, "magnetic_order": "none"}, "notes_on_the_results": {"notes": ["Part of In 5p lies far down, among the s bands, which pull its lower mark down to −9.5 eV, and can pull its centre too, which comes out at −4.24 eV, so neither is given as a value.", "The highest energy at which K 3p holds most of the states is −14.32 eV, and the next band begins 3.75 eV above that.", "The rest of the states lies in shells that aren't named, such as most elements' outer s, or in no orbital, as between the atoms. At the conduction-band bottom it is so large that the named shells are a poor description. Most metals' empty p shells aren't projected on, so their neighbours' counts and shares take in part of that weight.", "The remaining notes are on the crystal's structure and ground state.", "Learned potentials relaxed some other structures of this formula and put them higher, and DFT didn't calculate them, so one may still be lower."]}, "run_times": {"this_property": ["Our DFT code, r²SCAN single point with density of states (24 atoms, 36 k-points, 324-point k-mesh for the density of states): 57 s on 16 vCPUs (Intel Xeon)."]}}